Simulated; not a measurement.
{"property": "wetting of a surface by a metal: the energies of its first pseudomorphic layers", "metal": "Ru", "substrate": "monolayer h-BN", "series": ["Whole layers on monolayer h-BN, by the metal", "Whole layers of Ru, by the substrate"], "slab": "It's one free-standing layer. Its cell has 2 atoms.", "method": "Plane-wave PAW DFT, with a dipole correction, a 19×19 k-mesh and 0.15 eV of Gaussian smearing, from which the energies are extrapolated to none. r²SCAN+rVV10 (cutoff 510 eV) chose the structures. PBEsol (510 eV) and rev-vdW-DF2 (510 eV) relaxed those again wherever they give a value, with no wider search. Each of these has its own lattice constant. In the DFT code each final energy had a search for lower electronic states with collinear spins, which doesn't try every magnetic order. There is no spin–orbit, zero-point or thermal term, and no vibrations were calculated. The free atom is in each method's lowest state, which needn't be the real atom's.", "search": "Each layer has one atom in the face's smallest cell. It was relaxed from several symmetric places on each of the lowest stacks so far. Each method then relaxed the best again from a shifted start with no symmetry, while the other places may be saddles. Structures in which the metal tears the sheet weren't searched for, and can lie lower. The face's smallest cell allows nothing with a longer period, such as a slightly denser or looser layer, a dislocation, a ripple, or an alloy or antiferromagnetic order within a layer, any of which could lie lower. The clean face is unreconstructed too, which favours wetting where the real one reconstructs.", "definitions": "A layer's energy is the best stack's with it less the best without it, for each atom, over the unstrained bulk metal. If the first is negative, a whole layer is lower than large islands on this bare surface, so the metal wets it in equilibrium. If it's positive, this pseudomorphic layer alone doesn't wet.", "known_errors": "This method missed our own mark against measurements. In r²SCAN+rVV10 the first layer's sign gave the observed growth in 29 of 35 pairs, and wrongly said 'wets' in 1 and 'does not wet' in 5, while guessing that metals alone are wetted gets 29. Most of the latter misses are cobalt's. Real growth needn't be in equilibrium, and no nitride or carbide was among those pairs. On twelve of their own faces, metals' layers, which should be zero, were within 0.04 eV of it (about 1% of their cohesive energies). The smallest cell can hold a layer that isn't stable. ", "layers'_energies_over_the_bulk_metal_eV": {"layer 1": {"r²SCAN+rVV10": 2.37, "PBEsol": 2.45, "rev-vdW-DF2": 2.33}, "layer 2": {"r²SCAN+rVV10": 0.21, "PBEsol": 0.03, "rev-vdW-DF2": 0.12}, "layer 3": {"r²SCAN+rVV10": 0.41, "PBEsol": 0.22, "rev-vdW-DF2": 0.38}}, "agreement_on_the_sign": {"layer 1": "all 3 methods agree", "layer 2": "too close to tell, as a value is within 0.04 eV of zero", "layer 3": "all 3 methods agree"}, "first_layer's_change_of_the_surface_energy_J_per_m2": {"r²SCAN+rVV10": 7.03, "PBEsol": 7.24, "rev-vdW-DF2": 6.85}, "first_layer's_binding_against_free_atoms_eV": {"r²SCAN+rVV10": 4.3, "PBEsol": 5.31, "rev-vdW-DF2": 4.83}, "free_atom's_unpaired_electrons": {"r²SCAN+rVV10": 4.0, "PBEsol": 4.0, "rev-vdW-DF2": 4.0}, "bulk_metal_cohesive_energy_eV": {"r²SCAN+rVV10": 6.67, "PBEsol": 7.77, "rev-vdW-DF2": 7.16}, "in_r²SCAN+rVV10": {"surface_cell_ang": [[2.5, 0.0], [1.25, 2.165]], "bulk_metal": "hcp, with a = 2.697 Å and c = 4.253 Å", "principal_strains_of_the_layers_percent": {"against its own hcp (0001)": [-7.3, -7.3]}, "clean_slab": {"highest_filled_and_lowest_empty_level_on_the_mesh_from_the_vacuum_eV": [-6.09, -0.84]}, "with 1 layer": {"neighbours_beneath_from_the_first_layer_up": ["1 N at 3.47 Å and 3 B at 3.75 Å, and straight above N at a depth of 3.47 Å"], "top_layer's_other_places_over_this_one_eV": {"1 B at 3.60 Å, 2 N at 3.77 Å, 2 B at 4.07 Å and 1 N at 4.11 Å": 0.01}, "bader_charges_from_the_first_layer_up_e": [0.0], "Hirshfeld_moments_from_the_first_layer_up_muB": [1.41], "top_layer's_d_band_centre_within_-10_to_8_eV_of_the_Fermi_level_eV": -1.45, "work_function_eV": 5.55, "atoms_ang": ["B 0.002 -0.001 1.516", "N 1.252 0.720 1.509", "Ru 1.245 0.724 4.975"]}, "with 2 layers": {"neighbours_beneath_from_the_first_layer_up": ["1 N at 3.27 Å and 3 B at 3.57 Å, and straight above N at a depth of 3.27 Å", "3 Ru at 2.60 Å"], "bader_charges_from_the_first_layer_up_e": [0.0, 0.0], "Hirshfeld_moments_from_the_first_layer_up_muB": [0.0, 0.0], "top_layer's_d_band_centre_within_-10_to_8_eV_of_the_Fermi_level_eV": -1.99, "work_function_eV": 5.28, "atoms_ang": ["B 0.000 0.000 1.621", "N 1.250 0.721 1.609", "Ru 1.248 0.723 4.882", "Ru 2.497 1.444 7.044"]}, "with 3 layers": {"neighbours_beneath_from_the_first_layer_up": ["1 N at 2.33 Å and 3 B at 2.65 Å, and straight above N at a depth of 2.33 Å", "3 Ru at 2.59 Å", "3 Ru at 2.62 Å, and straight above Ru at a depth of 4.35 Å"], "bader_charges_from_the_first_layer_up_e": [0.05, 0.07, -0.05], "Hirshfeld_moments_from_the_first_layer_up_muB": [0.0, 0.0, 0.0], "top_layer's_d_band_centre_within_-10_to_8_eV_of_the_Fermi_level_eV": -1.88, "work_function_eV": 5.32, "atoms_ang": ["B -0.001 0.000 2.261", "N 1.249 0.722 2.157", "Ru 1.248 0.722 4.487", "Ru 2.498 1.444 6.642", "Ru 4.998 2.887 8.833"]}}, "run_times": ["r²SCAN+rVV10 scan of a sheet's lattice constant in the DFT code (2 atoms): 7 s on 8 vCPUs (AMD EPYC).", "r²SCAN+rVV10 relaxation of a clean slab (2 atoms): 11 s on 16 vCPUs (AMD EPYC).", "r²SCAN+rVV10 relaxation of whole layers, with the search for lower states, in the DFT code, 17 runs (3 to 5 atoms): 55 to 184 s each on 8 vCPUs (AMD EPYC).", "r²SCAN+rVV10 relaxation of whole layers from a shifted start, with no symmetry, in the DFT code, 3 runs (3 to 5 atoms): 15 to 23 s each on 8 vCPUs (AMD EPYC, Intel Xeon).", "PBEsol scan of a sheet's lattice constant in the DFT code (2 atoms): 7 s on 8 vCPUs (AMD EPYC).", "PBEsol relaxation of a clean slab (2 atoms): 3 s on 16 vCPUs (AMD EPYC).", "PBEsol relaxation of whole layers, with the search for lower states, in the DFT code, 3 runs (3 to 5 atoms): 34 to 42 s each on 8 vCPUs (AMD EPYC).", "PBEsol relaxation of whole layers from a shifted start, with no symmetry, in the DFT code, 3 runs (3 to 5 atoms): 13 to 14 s each on 8 vCPUs (AMD EPYC).", "rev-vdW-DF2 scan of a sheet's lattice constant in the DFT code (2 atoms): 8 s on 8 vCPUs (AMD EPYC).", "rev-vdW-DF2 relaxation of a clean slab (2 atoms): 3 s on 16 vCPUs (AMD EPYC).", "rev-vdW-DF2 relaxation of whole layers, with the search for lower states, in the DFT code, 3 runs (3 to 5 atoms): 27 to 38 s each on 8 vCPUs (AMD EPYC).", "rev-vdW-DF2 relaxation of whole layers from a shifted start, with no symmetry, in the DFT code, 3 runs (3 to 5 atoms): 11 to 20 s each on 8 vCPUs (AMD EPYC).", "r²SCAN+rVV10 single point of a clean slab, with the search for lower states, in the DFT code (2 atoms): 10 s on 16 vCPUs (AMD EPYC).", "r²SCAN+rVV10 states of a free atom in the DFT code (1 atoms): 43 s on 8 vCPUs (AMD EPYC).", "r²SCAN+rVV10 relaxation of a bulk metal in the DFT code (2 atoms): 17 s on 8 vCPUs (AMD EPYC).", "PBEsol single point of a clean slab, with the search for lower states, in the DFT code (2 atoms): 9 s on 16 vCPUs (AMD EPYC).", "PBEsol states of a free atom in the DFT code (1 atoms): 14 s on 8 vCPUs (AMD EPYC).", "PBEsol relaxation of a bulk metal in the DFT code (2 atoms): 10 s on 8 vCPUs (AMD EPYC).", "rev-vdW-DF2 single point of a clean slab, with the search for lower states, in the DFT code (2 atoms): 11 s on 16 vCPUs (AMD EPYC).", "rev-vdW-DF2 states of a free atom in the DFT code (1 atoms): 30 s on 8 vCPUs (AMD EPYC).", "rev-vdW-DF2 relaxation of a bulk metal in the DFT code (2 atoms): 11 s on 8 vCPUs (AMD EPYC)."]}